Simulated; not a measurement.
{"subject": "Diffusion of H along the coincidence interface of Cu(111) with Ta-terminated trigonal Ta2N(0001)", "series": ["Solutes and the host's own atoms diffusing along the coincidence interface of Cu(111) with Ta-terminated trigonal Ta2N(0001), in which the moving element changes", "Diffusion of H along interfaces of Cu (fcc), in which the liner or cap changes"], "method": "Plane-wave PAW r²SCAN, at a cutoff of 510 eV, with no spin–orbit coupling, zero-point energy, tunnelling or entropy. The periodic cell has 145 sites and one defect, 9.1 Å from its images. Its size is fixed, as are the atoms at its second interface, 14.7 Å away through the Cu and 9.8 Å on the other side. The perfect crystal's cell has 108 sites, and meshes that are about as dense. A learned potential proposed the defect's forms and the hops between them, some of several atoms at once, from 4.5 Å into the Cu, where heights are negative, to 1.0 Å beyond the interface. The guest wasn't tried on the sites of the Ta2N or inside that, where it may lie lower. An optimiser of ours then relaxed on r²SCAN's forces the forms that might be lowest, and the forms and saddles of the lowest routes, aiming at 0.03 eV/Å, on 6 k-points and with a Gaussian smearing of 0.25 eV. Those runs had no spin. Hops in which atoms pass from site to site in a ring round the cell were left out. Each relaxed hop was traced from end to end, in steps that move no atom by more than about 0.7 Å, so a short one may have no points but its ends and its top. No frequencies were calculated. Each energy is a single point on 34 k-points, with a search for lower electronic states, extrapolated from a smearing of 0.15 eV. There the program solves a few k-points and interpolates to the rest, and the search's trials take a coarser mesh. The other methods are such single points on r²SCAN's deciding structures, on 34 k-points, scaled to their own volume of Cu: PBEsol (480 eV, lengths × 0.9964) and RPBE (480 eV, lengths × 1.0269). Lengths, charges and moments are r²SCAN's. A route is a chain of hops that carries H on without end, at least partly along the named direction, and its migration barrier is its highest point over that defect's lowest form. Each activation energy counts from the lowest state in its own cell, so where the interface binds the mover it can have a higher one than the crystal and still carry more. An activation energy adds the cost of forming that defect from the lowest state of H in the same cell, with the host's atoms taken from or given to the perfect crystal. H was made to travel only as an interstitial.", "known_errors": "In random cases without a gap, a second search, twice as hard and on another potential, changed the easiest direction's value by 0.03 eV on average (2% of the mean value), and by over 0.1 eV in 4 of 32, and the other direction's by 0.02 eV on average (1% of the mean value), and by over 0.1 eV in 3 of 32. In tests, mostly of metals' grain boundaries, a new search in a cell of about twice the area changed the easiest direction's value by 0.15 eV on average (8% of the mean value), and by over 0.1 eV in 7 of 12, and the other direction's by 0.13 eV on average (6% of the mean value), and by over 0.1 eV in 3 of 11. One ordered boundary or interface at 0 K isn't a real one, which is more disordered and has many routes.", "lab_check": "This sort missed its lab check, of activation energies along wires' interfaces. Differences between liners or caps were off by 0.39 eV, or 128% of their measured size. Real liners and caps are often amorphous, and ours are crystals.", "clean_interface": {"method": "r²SCAN", "surface_cells_of_wire_and_partner": [13, 9], "angle_between_their_shortest_lattice_vectors_deg": 13.9, "wire_strain_percent": 0, "partner_principal_strains_percent": [-1.2, -1.2], "wire_thickness_A": 14.7, "partner_thickness_A": 9.8, "wire_atoms_in_a_full_layer": 13, "wire_atoms_added_at_the_interface": 0, "wires_outer_layers": [{"atoms": 13, "spacing_from_the_partners_first_layer_A": 2.23}], "pairs_across_the_interface": {"Cu-N": {"shortest_A": 3.5}, "Cu-Ta": {"shortest_A": 2.48, "within_3.62_A": {"pairs_per_nm2": 51.4, "mean_A": 2.85}}}, "work_of_separation_J_m2": 3.96, "work_of_parting_one_layer_within_the_wire_J_m2": 2.92, "found_by": "learned potentials' searches over translations and the number of the wire's atoms, with the lowest forms relaxed in r²SCAN. The orientation and termination were chosen, and the interface was kept sharp."}, "in_the_perfect_crystal": [{"defect": "H on a site", "searched": {"PET-MAD": {"starts": 5, "forms": 1}, "r²SCAN": {"forms": 1}}, "forms": [{"form": "A", "H": {"neighbours_A": {"Cu": [1.69, 1.69, 1.69]}, "next_atom_beyond_those_A": 2.79, "Voronoi_volume_A3": 10.0, "from_the_nearest_Cu_site_A": 1.2, "Bader_charge_e": -0.24}, "over_the_lowest_form_eV": {"r²SCAN": 0.0}}], "lowest_form_over_the_lowest_state_of_H_here_eV": {"r²SCAN": 0.96, "PBEsol": 1.08, "RPBE": 0.84}}, {"defect": "H as an interstitial", "searched": {"PET-MAD": {"starts": 23, "forms": 2, "paths": 8}, "r²SCAN": {"forms": 2, "paths": 1}}, "forms": [{"form": "A", "H": {"neighbours_A": {"Cu": [1.83, 1.83, 1.83, 1.83, 1.83, 1.83]}, "next_atom_beyond_those_A": 3.11, "Voronoi_volume_A3": 6.1, "Bader_charge_e": -0.28}, "over_the_lowest_form_eV": {"r²SCAN": 0.0}}, {"form": "B", "H": {"neighbours_A": {"Cu": [1.64, 1.64, 1.64, 1.64]}, "next_atom_beyond_those_A": 2.98, "Voronoi_volume_A3": 7.0, "Bader_charge_e": -0.3}, "over_the_lowest_form_eV": {"r²SCAN": 0.21}}], "lowest_form_over_the_lowest_state_of_H_here_eV": {"r²SCAN": 0.0, "PBEsol": 0.0, "RPBE": 0.0}, "main_hops": [{"hop": 1, "between_forms": ["A", "B"], "atoms_that_move_A": [["H", 1.54]], "H_at_the_top": {"neighbours_A": {"Cu": [1.59, 1.59, 1.59]}, "next_atom_beyond_those_A": 2.13, "Voronoi_volume_A3": 6.9, "Bader_charge_e": -0.27}, "top_over_its_two_ends_eV": {"r²SCAN": [0.36, 0.15]}, "top_over_the_lowest_form_eV": {"r²SCAN": 0.36}}], "lowest_route_in_any_direction": {"hops_in_a_repeat": 2, "repeat_A": 2.53, "highest_hop": 1, "migration_barrier_eV": {"r²SCAN": 0.36, "PBEsol": 0.4, "RPBE": 0.31}}}], "at_the_interface": [{"defect": "H on a site", "searched": {"PET-MAD": {"starts": 26, "forms": 12}, "r²SCAN": {"forms": 4}}, "forms": [{"form": "A", "H": {"height_A": -0.99, "neighbours_A": {"Cu": [1.84, 1.87], "Ta": [1.9]}, "next_atom_beyond_those_A": 2.4, "Voronoi_volume_A3": 9.9, "from_the_nearest_Cu_site_A": 0.74, "Bader_charge_e": -0.37}, "over_the_lowest_form_eV": {"r²SCAN": 0.0}}, {"form": "B", "H": {"height_A": -0.99, "neighbours_A": {"Cu": [1.88, 1.89], "Ta": [1.89]}, "next_atom_beyond_those_A": 2.39, "Voronoi_volume_A3": 10.0, "from_the_nearest_Cu_site_A": 0.74, "Bader_charge_e": -0.37}, "over_the_lowest_form_eV": {"r²SCAN": 0.01}}], "lowest_form_over_the_lowest_state_of_H_here_eV": {"r²SCAN": 0.43, "PBEsol": 0.5, "RPBE": 0.54}}, {"defect": "H as an interstitial", "searched": {"PET-MAD": {"starts": 106, "forms": 37, "paths": 502}, "r²SCAN": {"forms": 7, "paths": 7, "further_tops_looked_at": 1}}, "forms": [{"form": "A", "H": {"height_A": 0.36, "neighbours_A": {"Cu": [1.86], "Ta": [1.94, 1.96, 1.98]}, "next_atom_beyond_those_A": 2.43, "Voronoi_volume_A3": 9.1, "Bader_charge_e": -0.62}, "over_the_lowest_form_eV": {"r²SCAN": 0.0}}, {"form": "B", "H": {"height_A": 0.27, "neighbours_A": {"Cu": [1.9, 1.99, 2.28], "Ta": [1.96, 1.98, 1.98]}, "next_atom_beyond_those_A": 2.77, "Voronoi_volume_A3": 8.3, "Bader_charge_e": -0.6}, "over_the_lowest_form_eV": {"r²SCAN": 0.08}}, {"form": "C", "H": {"height_A": 0.42, "neighbours_A": {"Cu": [1.72], "Ta": [1.92, 1.93, 1.94]}, "next_atom_beyond_those_A": 2.54, "Voronoi_volume_A3": 8.9, "Bader_charge_e": -0.64}, "over_the_lowest_form_eV": {"r²SCAN": 0.13}}, {"form": "D", "H": {"height_A": 0.04, "neighbours_A": {"Cu": [1.78, 1.86, 2.17], "Ta": [2.05, 2.06, 2.1]}, "next_atom_beyond_those_A": 2.43, "Voronoi_volume_A3": 7.9, "Bader_charge_e": -0.49}, "over_the_lowest_form_eV": {"r²SCAN": 0.26}}, {"form": "E", "H": {"height_A": 0.12, "neighbours_A": {"Cu": [1.71, 2.32, 2.36], "Ta": [2.0, 2.0, 2.03], "N": [2.35]}, "next_atom_beyond_those_A": 2.82, "Voronoi_volume_A3": 8.6, "Bader_charge_e": -0.52}, "over_the_lowest_form_eV": {"r²SCAN": 0.27}}, {"form": "F", "H": {"height_A": 0.24, "neighbours_A": {"Cu": [1.61]}, "next_atom_beyond_those_A": 1.95, "Voronoi_volume_A3": 8.5, "Bader_charge_e": -0.54}, "over_the_lowest_form_eV": {"r²SCAN": 0.37}}], "lowest_form_over_the_lowest_state_of_H_here_eV": {"r²SCAN": 0.0, "PBEsol": 0.0, "RPBE": 0.0}, "main_hops": [{"hop": 1, "between_forms": ["C", "D"], "atoms_that_move_A": [["H", 1.76]], "H_at_the_top": {"height_A": 0.05, "neighbours_A": {"Cu": [1.64, 2.0], "Ta": [1.9, 1.93]}, "next_atom_beyond_those_A": 2.46, "Voronoi_volume_A3": 8.4, "Bader_charge_e": -0.53}, "top_over_its_two_ends_eV": {"r²SCAN": [0.4, 0.27]}, "top_over_the_lowest_form_eV": {"r²SCAN": 0.53}}, {"hop": 2, "between_forms": ["A", "D"], "atoms_that_move_A": [["H", 1.8]], "H_at_the_top": {"height_A": 0.08, "neighbours_A": {"Cu": [1.62], "Ta": [1.88, 1.88]}, "next_atom_beyond_those_A": 2.28, "Voronoi_volume_A3": 9.0, "Bader_charge_e": -0.53}, "top_over_its_two_ends_eV": {"r²SCAN": [0.53, 0.27]}, "top_over_the_lowest_form_eV": {"r²SCAN": 0.53}}, {"hop": 3, "between_forms": ["B", "E"], "atoms_that_move_A": [["H", 1.76]], "H_at_the_top": {"height_A": 0.08, "neighbours_A": {"Cu": [1.61], "Ta": [1.86, 1.87]}, "next_atom_beyond_those_A": 2.32, "Voronoi_volume_A3": 9.0, "Bader_charge_e": -0.53}, "top_over_its_two_ends_eV": {"r²SCAN": [0.46, 0.27]}, "top_over_the_lowest_form_eV": {"r²SCAN": 0.53}}, {"hop": 4, "between_forms": ["B", "F"], "atoms_that_move_A": [["H", 1.74]], "H_at_the_top": {"height_A": 0.06, "neighbours_A": {"Cu": [1.61, 2.07], "Ta": [1.89, 1.92]}, "next_atom_beyond_those_A": 2.48, "Voronoi_volume_A3": 8.3, "Bader_charge_e": -0.5}, "top_over_its_two_ends_eV": {"r²SCAN": [0.47, 0.17]}, "top_over_the_lowest_form_eV": {"r²SCAN": 0.55}}], "lowest_route_along_[-101]": {"hops_in_a_repeat": 8, "repeat_A": {"[-101]": 2.53, "[1-21]": 8.76}, "highest_hop": 4, "migration_barrier_eV": {"r²SCAN": 0.55, "PBEsol": 0.51, "RPBE": 0.49}}, "lowest_route_along_[1-21]": {"hops_in_a_repeat": 8, "repeat_A": {"[-101]": 2.53, "[1-21]": 8.76}, "highest_hop": 4, "migration_barrier_eV": {"r²SCAN": 0.55, "PBEsol": 0.51, "RPBE": 0.49}}}], "result": {"in the perfect crystal": {"carried_in_r²SCAN_by": "H as an interstitial", "activation_energy_eV": {"r²SCAN": 0.36, "PBEsol": 0.4, "RPBE": 0.31}}, "along [-101]": {"carried_in_r²SCAN_by": "H as an interstitial", "activation_energy_eV": {"r²SCAN": 0.55, "PBEsol": 0.51, "RPBE": 0.49}}, "along [1-21]": {"carried_in_r²SCAN_by": "H as an interstitial", "activation_energy_eV": {"r²SCAN": 0.55, "PBEsol": 0.51, "RPBE": 0.49}}, "segregation_energy_eV_negative_if_bound": {"r²SCAN": -0.5, "PBEsol": -0.44, "RPBE": -0.5}, "easiest_top_over_the_lowest_state_in_the_perfect_crystal_eV": {"r²SCAN": 0.04, "PBEsol": 0.07, "RPBE": -0.01}, "easiest_direction_less_the_perfect_crystal_eV": {"r²SCAN": 0.18, "PBEsol": 0.1, "RPBE": 0.18}, "agreement": "The methods agree on the sign. In r²SCAN, PBEsol and RPBE the activation energy is higher along the interface. They span 0.08 eV, or 44% of the largest.", "with_the_segregation_energy_counted": {"about": "That difference plus the segregation energy is the change in the activation energy of the flux of H, while it's dilute and in equilibrium with the perfect crystal. A strongly bound one soon fills its sites, and then gains less.", "easiest_direction_less_the_perfect_crystal_eV": {"r²SCAN": -0.32, "PBEsol": -0.34, "RPBE": -0.32}, "agreement": "The methods agree on the sign. In r²SCAN, PBEsol and RPBE that flux has a lower activation energy along the interface. They span 0.02 eV, or 6% of the largest."}, "log10_rates": {"about": "The common logarithm of (kT/h) exp(−E/kT), per second, with that activation energy as E. The prefactor is assumed, and entropies and correlation are left out, so it may be off by a few powers of ten.", "at_100_C": {"easiest direction": {"r²SCAN": 5.5, "PBEsol": 6.0, "RPBE": 6.3, "spread": 0.8}, "perfect crystal": {"r²SCAN": 8.0, "PBEsol": 7.5, "RPBE": 8.7, "spread": 1.2}}, "at_400_C": {"easiest direction": {"r²SCAN": 9.0, "PBEsol": 9.3, "RPBE": 9.5, "spread": 0.5}, "perfect crystal": {"r²SCAN": 10.5, "PBEsol": 10.2, "RPBE": 10.8, "spread": 0.6}}}}, "structures": {"of": "H as an interstitial, at the interface, relaxed in r²SCAN", "cell_A": [[8.849, 2.1896, 0.0], [-6.3207, 6.5687, 0.0], [0.0, 0.0, 24.4581]], "interface_at_z_A": 12.23, "symbols": "Cu Cu Cu Cu Cu Cu Cu Cu Cu Cu Cu Cu Cu N N N N N N N N N Ta Ta Ta Ta Ta Ta Ta Ta Ta Cu Cu Cu Cu Cu Cu Cu Cu Cu Cu Cu Cu Cu Cu Cu Cu Cu Cu Cu Cu Cu Cu Cu Cu Cu Cu Cu Cu Cu Cu Cu Cu Cu Cu Cu Cu Cu Cu Cu Cu Cu Cu Cu Cu Cu Cu Cu Cu Cu Cu Cu Cu Cu Cu Cu Cu Cu Cu Cu Cu Cu Cu Cu Cu Cu Cu Cu Cu Cu Cu Cu Cu Cu Cu Cu Cu Cu Cu Ta Ta Ta Ta Ta Ta Ta Ta Ta N N N N N N N N N Ta Ta Ta Ta Ta Ta Ta Ta Ta Ta Ta Ta Ta Ta Ta Ta Ta Ta H", "lowest_form_A": [[5.65, 5.27, 23.28], [-4.49, 5.15, 23.07], [0.28, 0.52, 23.12], [-0.79, 2.68, 23.28], [-1.87, 5.09, 23.12], [-3.38, 7.3, 23.03], [1.64, 2.77, 23.07], [0.53, 4.94, 23.03], [-0.96, 7.4, 23.07], [4.1, 3.13, 23.12], [3.03, 5.29, 23.03], [1.48, 7.28, 23.03], [6.5, 2.99, 23.28], [1.26, 7.54, 19.55], [5.49, 3.16, 19.59], [-1.69, 6.8, 19.56], [3.37, 5.35, 19.55], [2.53, 2.43, 19.56], [-4.65, 6.08, 19.56], [0.41, 4.61, 19.55], [-0.44, 1.72, 19.59], [-2.54, 3.87, 19.59], [0.0, 6.32, 20.85], [4.21, 1.93, 20.85], [-2.97, 5.6, 20.85], [2.1, 4.14, 20.85], [1.27, 1.22, 20.85], [2.94, 7.04, 20.85], [-0.84, 3.46, 20.9], [7.21, 2.64, 20.9], [5.0, 4.84, 20.9], [6.74, 4.39, 0.88], [-3.36, 4.46, 0.8], [-4.64, 6.6, 0.72], [0.46, 2.15, 0.81], [-0.81, 4.34, 0.76], [-2.12, 6.57, 0.72], [2.96, 2.19, 0.72], [1.74, 4.38, 0.68], [0.38, 6.54, 0.68], [5.41, 2.19, 0.81], [4.23, 4.45, 0.76], [2.93, 6.64, 0.68], [7.94, 2.19, 0.76], [-0.84, 1.47, 2.84], [-2.11, 3.69, 2.84], [-3.38, 5.88, 2.82], [1.7, 1.48, 2.83], [0.43, 3.68, 2.81], [-0.85, 5.86, 2.79], [4.2, 1.47, 2.82], [2.95, 3.67, 2.79], [1.68, 5.86, 2.77], [0.41, 8.03, 2.81], [5.46, 3.66, 2.84], [4.19, 5.87, 2.81], [2.94, 8.05, 2.8], [-2.11, 5.14, 4.87], [-3.38, 7.33, 4.88], [1.67, 2.96, 4.87], [0.42, 5.15, 4.88], [-0.84, 7.33, 4.87], [4.2, 2.95, 4.87], [2.93, 5.14, 4.88], [1.68, 7.32, 4.88], [6.74, 2.95, 4.87], [5.47, 5.14, 4.87], [-4.65, 5.13, 4.88], [0.41, 0.76, 4.88], [-0.85, 2.96, 4.87], [-0.84, 4.4, 6.94], [-2.11, 6.59, 6.9], [2.94, 2.25, 6.9], [1.68, 4.42, 6.97], [0.41, 6.61, 6.98], [5.49, 2.24, 6.91], [4.21, 4.44, 6.94], [2.94, 6.61, 6.98], [7.98, 2.23, 6.96], [6.74, 4.42, 6.93], [-3.38, 4.4, 6.93], [-4.66, 6.6, 6.91], [0.4, 2.24, 6.92], [0.44, 3.67, 9.07], [-0.87, 5.79, 9.0], [4.24, 1.48, 8.87], [3.02, 3.73, 8.99], [1.67, 5.88, 9.09], [0.37, 8.06, 9.07], [5.52, 3.71, 8.97], [4.21, 5.94, 9.07], [2.87, 8.14, 9.03], [-0.86, 1.54, 9.03], [-2.13, 3.68, 9.02], [-3.42, 5.87, 8.9], [1.66, 1.56, 8.89], [2.0, 3.07, 11.1], [0.46, 5.04, 11.18], [-0.96, 7.03, 11.07], [4.46, 2.81, 10.95], [3.04, 5.28, 11.19], [1.54, 7.34, 11.2], [6.87, 2.95, 11.16], [5.42, 5.06, 11.16], [-4.88, 5.45, 11.13], [0.5, 1.14, 11.11], [-0.93, 3.1, 11.18], [-2.47, 5.09, 11.09], [-3.39, 7.38, 10.76], [5.95, 1.47, 13.36], [3.74, 3.7, 13.34], [-3.43, 7.25, 13.27], [1.67, 5.83, 13.39], [0.8, 2.93, 13.36], [2.51, 8.72, 13.35], [-1.24, 5.12, 13.35], [6.73, 4.38, 13.39], [4.62, 6.53, 13.35], [1.26, 7.53, 14.69], [5.44, 3.16, 14.65], [-1.72, 6.83, 14.63], [3.36, 5.36, 14.68], [2.52, 2.41, 14.63], [-4.64, 6.08, 14.65], [0.41, 4.62, 14.68], [-0.43, 1.68, 14.65], [-2.53, 3.91, 14.65], [-0.02, 6.32, 15.94], [4.2, 1.94, 15.93], [-2.96, 5.6, 15.93], [2.1, 4.13, 15.94], [1.25, 1.22, 15.93], [2.94, 7.06, 15.94], [-0.86, 3.4, 15.93], [7.15, 2.68, 15.94], [5.05, 4.86, 15.94], [5.89, 1.46, 18.29], [3.79, 3.64, 18.29], [-3.38, 7.29, 18.28], [1.68, 5.83, 18.28], [0.84, 2.91, 18.29], [8.84, 2.19, 18.29], [-1.28, 5.1, 18.29], [6.74, 4.37, 18.31], [4.64, 6.56, 18.29], [4.22, 1.97, 12.59]], "top_of_the_easiest_route_A": [[5.65, 5.27, 23.28], [-4.49, 5.15, 23.07], [0.28, 0.52, 23.12], [-0.79, 2.68, 23.28], [-1.87, 5.09, 23.12], [-3.38, 7.3, 23.03], [1.64, 2.77, 23.07], [0.53, 4.94, 23.03], [-0.96, 7.4, 23.07], [4.1, 3.13, 23.12], [3.03, 5.29, 23.03], [1.48, 7.28, 23.03], [6.5, 2.99, 23.28], [1.26, 7.54, 19.55], [5.49, 3.16, 19.59], [-1.69, 6.8, 19.56], [3.37, 5.35, 19.55], [2.53, 2.43, 19.56], [-4.65, 6.08, 19.56], [0.41, 4.61, 19.55], [-0.44, 1.72, 19.59], [-2.54, 3.87, 19.59], [0.0, 6.32, 20.85], [4.21, 1.93, 20.85], [-2.97, 5.6, 20.85], [2.1, 4.14, 20.85], [1.27, 1.22, 20.85], [2.94, 7.04, 20.85], [-0.84, 3.46, 20.9], [7.21, 2.64, 20.9], [5.0, 4.84, 20.9], [6.73, 4.39, 0.88], [-3.36, 4.46, 0.8], [-4.65, 6.6, 0.72], [0.46, 2.15, 0.81], [-0.81, 4.34, 0.76], [-2.13, 6.58, 0.71], [2.95, 2.2, 0.72], [1.73, 4.38, 0.68], [0.37, 6.54, 0.68], [5.4, 2.19, 0.81], [4.22, 4.45, 0.76], [2.92, 6.64, 0.68], [7.93, 2.19, 0.76], [-0.85, 1.48, 2.84], [-2.12, 3.69, 2.84], [-3.39, 5.88, 2.82], [1.69, 1.48, 2.82], [0.42, 3.68, 2.81], [-0.86, 5.86, 2.79], [4.19, 1.47, 2.82], [2.94, 3.68, 2.79], [1.67, 5.86, 2.76], [0.4, 8.04, 2.81], [5.45, 3.67, 2.84], [4.19, 5.88, 2.81], [2.93, 8.06, 2.79], [-2.12, 5.15, 4.87], [-3.39, 7.34, 4.88], [1.66, 2.96, 4.87], [0.4, 5.16, 4.87], [-0.86, 7.34, 4.87], [4.19, 2.96, 4.88], [2.92, 5.15, 4.87], [1.67, 7.33, 4.87], [6.73, 2.95, 4.88], [5.45, 5.14, 4.88], [-4.66, 5.14, 4.87], [0.4, 0.76, 4.87], [-0.87, 2.96, 4.87], [-0.86, 4.41, 6.93], [-2.13, 6.61, 6.9], [2.92, 2.26, 6.9], [1.66, 4.43, 6.95], [0.4, 6.61, 6.96], [5.47, 2.25, 6.92], [4.2, 4.44, 6.95], [2.93, 6.62, 6.97], [7.96, 2.23, 6.96], [6.72, 4.43, 6.94], [-3.39, 4.41, 6.93], [-4.68, 6.61, 6.91], [0.37, 2.24, 6.91], [0.42, 3.68, 9.03], [-0.91, 5.83, 8.97], [4.21, 1.5, 8.89], [3.0, 3.74, 9.0], [1.68, 5.9, 9.05], [0.34, 8.06, 9.06], [5.48, 3.71, 9.01], [4.21, 5.95, 9.07], [2.85, 8.14, 9.03], [-0.89, 1.54, 9.02], [-2.15, 3.69, 9.02], [-3.44, 5.89, 8.91], [1.63, 1.56, 8.89], [1.96, 3.08, 11.07], [0.35, 5.17, 11.0], [-1.06, 7.07, 11.09], [4.41, 2.76, 11.06], [3.04, 5.3, 11.17], [1.52, 7.36, 11.19], [6.83, 2.95, 11.16], [5.41, 5.04, 11.16], [-4.89, 5.45, 11.14], [0.45, 1.14, 11.11], [-0.95, 3.11, 11.16], [-2.49, 5.09, 11.09], [-3.45, 7.4, 10.77], [5.93, 1.47, 13.35], [3.76, 3.67, 13.36], [-3.37, 7.27, 13.26], [1.68, 5.83, 13.38], [0.81, 2.89, 13.39], [2.52, 8.71, 13.36], [-1.26, 5.12, 13.35], [6.74, 4.37, 13.38], [4.63, 6.53, 13.36], [1.25, 7.53, 14.68], [5.46, 3.16, 14.64], [-1.7, 6.82, 14.64], [3.36, 5.35, 14.68], [2.53, 2.4, 14.64], [-4.63, 6.08, 14.64], [0.41, 4.62, 14.69], [-0.44, 1.67, 14.67], [-2.52, 3.9, 14.65], [-0.01, 6.33, 15.95], [4.2, 1.94, 15.92], [-2.95, 5.6, 15.92], [2.1, 4.13, 15.94], [1.26, 1.21, 15.92], [2.95, 7.05, 15.94], [-0.86, 3.4, 15.95], [7.15, 2.68, 15.94], [5.05, 4.86, 15.94], [5.89, 1.46, 18.29], [3.79, 3.64, 18.29], [-3.38, 7.29, 18.28], [1.68, 5.83, 18.28], [0.83, 2.91, 18.29], [8.84, 2.19, 18.29], [-1.28, 5.1, 18.29], [6.74, 4.37, 18.31], [4.64, 6.56, 18.29], [0.97, 4.42, 12.29]]}, "run_times": ["search for forms and paths on the learned potential PET-MAD, 13 runs (108 to 146 atoms): 2 to 257 s each on 8 vCPUs (AMD EPYC, Intel Xeon).", "search for forms and paths on the learned potential PET-MAD (146 atoms): 3,716 s on 16 vCPUs (Intel Xeon).", "force constants on the learned potential PET-MAD, from which DFT's optimiser starts, 9 runs (145 to 146 atoms): 46 to 154 s each on 8 vCPUs (AMD EPYC, Intel Xeon).", "r²SCAN relaxations of forms, paths and saddles in the DFT code, 12 runs (145 to 146 atoms): 14 to 107 s each on one H100.", "r²SCAN single point, with a search for lower electronic states, in the DFT code, 14 runs (108 to 146 atoms): 42 to 75 s each on one H100.", "PBEsol stresses of the perfect crystal, for its lattice, in the DFT code (1 atoms): 4 s on 16 vCPUs (AMD EPYC).", "PBEsol single point, with a search for lower electronic states, in the DFT code, 8 runs (108 to 146 atoms): 22 to 35 s each on one H100.", "RPBE stresses of the perfect crystal, for its lattice, in the DFT code (1 atoms): 5 s on 16 vCPUs (AMD EPYC).", "RPBE single point, with a search for lower electronic states, in the DFT code, 7 runs (108 to 146 atoms): 26 to 48 s each on one H100.", "RPBE single point, with a search for lower electronic states, in the DFT code (145 atoms): 35 s on one H200.", "r²SCAN relaxations of forms, paths and saddles in the DFT code, 4 runs (108 to 109 atoms): 180 to 434 s each on 8 vCPUs (AMD EPYC, AMD EPYC 9755).", "r²SCAN single point, with a search for lower electronic states, in the DFT code, 4 runs (108 to 109 atoms): 494 to 592 s each on 16 vCPUs (AMD EPYC).", "PBEsol single point, with a search for lower electronic states, in the DFT code, 2 runs (109 atoms): 425 to 431 s each on 16 vCPUs (AMD EPYC 9755).", "RPBE single point, with a search for lower electronic states, in the DFT code, 2 runs (109 atoms): 459 to 917 s each on 16 vCPUs (Intel Xeon 6975P-C, Intel Xeon Platinum 8375C)."]}